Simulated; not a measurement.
{"material": "Fm-3m LaMg₃(111) on C2/c Lu₂SiO₅(11-1)", "family": "metals on semiconductors and insulators", "design": {"substrate": "Lu2SiO5", "film": "LaMg3", "fit": 1}, "method": "One abrupt interface between two stoichiometric slabs in vacuum, at 0 K, with the film strained to the substrate. Indices are on the axes of each space group's standard setting. Each crystal was relaxed beforehand in r²SCAN+rVV10 in VASP. The learned potential PET-MAD ranked its faces and endings, and with D3 chose the arrangement, and but for magnetic metals and some other magnets set the film's thinning and inner displacements and each slab's far face, which DFT holds as they are. r²SCAN+rVV10 in our DFT code (PAW, 480 eV, dipole correction) relaxed up to 6 Å on each side of the interface, and the same atoms of each slab alone, for up to three pairs of endings. The values are those of the pair with the highest work of separation less the cost of its two cuts, which is the potential's less what the bare slabs gain in DFT. Band edges are those of the unstrained bulk crystals in HSE06, plus any spin–orbit shift from r²SCAN in VASP, lined up by the atoms' potentials in each slab's middle, and followed to the interface along any field there.", "check_against_measurements": {"summary": "The barriers were compared with published measurements on 249 pairs, whatever face was measured and with a pair's two barriers related by its measured gap, and were 0.45 eV off for electrons and 0.53 for holes (root mean square), with the largest misses on wide gaps. Their differences between two substrates under one metal beat predicting none, though for electrons only narrowly without the gaps of over 5 eV, but those between two metals on one substrate didn't: they were 0.44 eV off against 0.38, though 70% of those measured at 0.2 eV or more had the right sign. The works were compared with those of 62 pairs, mostly from liquid drops on ceramics or glass and then raised by 28% (the median by which the solid metals' calculated surface energies exceed their liquids' measured surface tensions), and were 0.76 J/m² too high on average, most of all on nitrides, SiC and diamond, and their differences were worse than predicting none (1.04 against 0.54 J/m²). The dipole is unchecked. Where two metals' barriers were calculated to differ by 0.65 eV or more, the measured difference was typically a third of that, so a ranking of metals is the calculation's, and may not hold in real contacts. The 25 electron barriers that were calculated at 0.6 eV or less, with 1.5 eV or more for holes, were 0.5 eV too low on average. About a fifth of the library was added after this comparison: most of its magnets, ordered alloys and semimetals, every crystal of over 24 atoms, and those with Pr, Nd or a noble gas. Eleven electron barriers with those metals, seven of them Cr's, were then 0.77 eV off, or 0.43 without Cr on BN, which was 2.2 eV too low. Three more were stopped unfinished.", "properties": {"electron barrier": {"bar": "missed, with an error in a change of substrate of 0.63 eV, against a bar of 0.40 and 1.31 for predicting no change", "least_change_taken_as_resolved": "0.65 eV"}, "hole barrier": {"bar": "missed, with an error in a change of substrate of 0.80 eV, against a bar of 0.40 and 1.71 for predicting no change", "least_change_taken_as_resolved": "0.8 eV"}}, "failed": {"a barrier's change between two metals on one substrate": "an error of 0.44 eV, against a bar of 0.40 and 0.38 for predicting no change", "work of separation": "an error in a change of 1.04 J/m², against a bar of 0.45 and 0.54 for predicting no change"}}, "known_limit": "Against measurements of liquid metals on crystals with a gap, this method's works of separation did worse than predicting no change. They are those of ideal, clean faces, and can be many times the measured ones, above all on diamond, SiC and nitrides. Where our DFT code holds a lanthanide's 4f shell in the core, it uses pslibrary's PAW files with an added f projector. That projector was set by agreement with VASP, so a repeat in VASP isn't wholly independent.", "warnings": ["The 4f electrons of Lu are held in the core, as for a trivalent atom, by pslibrary's PAW files with an added f projector that was set by agreement with VASP.", "Only those faces of Lu₂SiO₅ that have small cells were tried, so it may have one of lower energy.", "Nothing tests how far the two crystals would react in time, or whether this interface could be grown. Other faces, endings or oxygen contents can give very different values."], "caution": "Some of these results are doubtful; see the notes after them.", "substrate": {"formula": "Lu2SiO5", "space_group": "C2/c", "lattice_lengths_A": [14.141, 6.564, 10.09], "face": "(11-1)", "cells_in_the_ending": 1, "outer_planes_before_relaxing": "LuO₂, LuSiO₃ at 0.9 Å, Lu₂O at 1.6 Å, O₂ at 2.0 Å (the cut goes through a plane of LuO₃, and leaves it partly filled, with LuO₂)", "on_the_relaxed_bare_face": "each element's outermost atom lies at a depth of 0.0 Å for O, 0.3 Å for Lu and 1.0 Å for Si", "hse06_gap_eV": 6.52, "r2scan_rvv10_gap_without_spin_orbit_coupling_eV": 5.37, "spin_orbit_coupling_included": true, "bare_ionisation_energy_eV": 7.15, "bare_electron_affinity_eV": 0.64}, "film": {"formula": "LaMg3", "space_group": "Fm-3m", "lattice_lengths_A": [7.47, 7.47, 7.47], "face": "(111)", "cells_in_the_ending": 1, "outer_planes_before_relaxing": "La, Mg at 1.1 Å, Mg at 2.2 Å", "on_the_relaxed_bare_face": "each element's outermost atom lies at a depth of 0.0 Å for La and 1.1 Å for Mg", "note": "The lattice lengths are the unstrained crystal's, and the bare levels the strained film's.", "bare_work_function_eV": 2.5}, "fit": "6 cells of LaMg₃(111) on 2 of Lu₂SiO₅(11-1), with [1-21] along [112], in 145.2 Å² and 328 atoms; the film is strained by +2.0% and −1.8% in the plane and +0.2% along its normal", "values": {"electron_barrier_eV": 1.16, "hole_barrier_eV": 5.36, "work_of_separation_J_per_m2": 1.4, "shortest_distance_across_A": 2.3, "interface_dipole_eV": 0.71}, "standard_errors": {}, "definitions": {"electron_barrier_eV": "The substrate's conduction edge less the Fermi level.", "hole_barrier_eV": "The Fermi level less the substrate's valence edge.", "work_of_separation_J_per_m2": "The energy to part the interface into two relaxed slabs, with the film still strained.", "shortest_distance_across_A": "The shortest distance between an atom of the substrate and one of the film.", "interface_dipole_eV": "How far joining raises the film's levels against the substrate's, from where a common vacuum level puts them."}, "search": ["the learned potential PET-MAD, with D3's dispersion, relaxed 48 placings of 3 pairs of endings, and has a work of separation of 1.54 J/m² for this one", "Lu₂SiO₅ ends, before relaxing and in one cell of its face, in LuO₂, LuSiO₃ at 0.9 Å, Lu₂O at 1.6 Å, O₂ at 2.0 Å (the cut goes through a plane of LuO₃, and leaves it partly filled, with LuO₂)", "LaMg₃ ends, before relaxing and in one cell of its face, in La, Mg at 1.1 Å, Mg at 2.2 Å"], "other_endings": ["in the same DFT with LaMg₃ ending in Mg, La at 1.1 Å, Mg at 2.2 Å, which ranks 0.18 J/m² behind: electron barrier 1.22 eV, hole barrier 5.30 eV, dipole +1.52 eV and work of separation 1.25 J/m², with a bare work function of 3.37 eV for LaMg₃ and Mg–O nearest across (its joined cell's furthest atom, of La, moved 2.47 Å; less sure, for a field in a slab, a rearranged joined cell, a rearranged bare slab and a slab that may have changed form)", "in the same DFT with LaMg₃ ending in Mg, Mg at 1.1 Å, Mg at 2.2 Å, which ranks 0.23 J/m² behind: electron barrier 1.05 eV, hole barrier 5.46 eV, dipole +1.14 eV and work of separation 1.18 J/m², with a bare work function of 2.83 eV for LaMg₃ and Mg–O nearest across (its joined cell's furthest atom, of Mg, moved 1.89 Å; less sure, for a field in a slab and a rearranged joined cell)"], "bonding": "shortest distance across 2.30 Å (La–O, the film's atom first); contacts within 1.17 times their covalent radii and 0.7 Å of both atoms' shortest: La–O 5.5 per nm² at 2.30–2.68 Å, Mg–Lu 1.4 per nm² at 3.24–3.50 Å", "structure": {"cell_A": [[-0.168, 9.313, 0.0], [-15.59, 0.0, 0.0], [0.0, 0.0, 50.4]], "symbols": "O O Lu O O Lu O Si O Lu Lu O O O Si O O Si O O O Lu Lu O Si O Lu O O Lu O O O O Lu O O Lu O Si O Lu Lu O O O Si O O Si O O O Lu Lu O Si O Lu O O Lu O O O O Lu O O Lu O Si O Lu Lu O O O Si O O Si O O O Lu Lu O Si O Lu O O Lu O O O O Lu O O Lu O Si O Lu Lu O O O Si O O Si O O O Lu Lu O Si O Lu O O Lu O O O O Lu O O Lu O Si O Lu Lu O O O Si O O Si O O O Lu Lu O Si O Lu O O Lu O O O O Lu O O Lu O Si O Lu Lu O O O Si O O Si O O O Lu Lu O Si O Lu O O Lu O O O O Lu O O Lu O Si O Lu Lu O O O Si O O Si O O O Lu Lu O Si O Lu O O Lu O O O O Lu O O Lu O Si O Lu Lu O O O Si O O Si O O O Lu Lu O Si O Lu O O Lu O O Mg Mg Mg La Mg Mg Mg La Mg Mg Mg La Mg Mg Mg La Mg Mg Mg La Mg Mg Mg La Mg Mg Mg La Mg Mg Mg La Mg Mg Mg La Mg Mg Mg La Mg Mg Mg La Mg Mg Mg La Mg Mg Mg La Mg Mg Mg La Mg Mg Mg La Mg Mg Mg La Mg Mg Mg La Mg Mg Mg La", "substrate_atoms": 256, "positions_from_the_learned_potential_A": [[-4.44, 8.35, 7.64], [-6.86, 3.57, 7.79], [-3.84, 6.33, 8.01], [-7.31, 0.86, 8.34], [-4.88, 1.81, 8.5], [-6.47, 8.33, 8.48], [-2.56, 4.66, 8.41], [-6.43, 2.22, 8.55], [-5.64, 6.2, 8.94], [-3.5, 0.45, 9.17], [-7.36, 4.94, 9.3], [-0.44, 7.1, 9.23], [-3.09, 7.14, 9.78], [-2.47, 2.29, 9.82], [-2.64, 3.9, 9.83], [-6.75, 2.71, 10.15], [-5.39, 8.71, 10.26], [-1.59, 7.62, 10.27], [-1.78, 9.22, 10.35], [-1.25, 4.28, 10.68], [-3.93, 4.37, 10.72], [-4.72, 6.43, 11.17], [-0.75, 1.83, 11.13], [-6.49, 5.29, 11.36], [-5.74, 9.25, 11.77], [-1.42, 7.04, 11.78], [-5.51, 3.3, 11.86], [-7.14, 0.2, 11.98], [-4.67, 1.27, 11.97], [-0.5, 5.18, 12.52], [-5.12, 8.06, 12.66], [-7.44, 3.14, 12.82], [-1.66, 1.33, 13.05], [-4.17, 5.74, 13.23], [-1.02, 8.57, 13.33], [-4.4, 3.17, 13.85], [-1.97, 4.28, 13.89], [-3.6, 1.12, 13.91], [-7.72, 6.77, 13.97], [-3.54, 4.53, 14.13], [-2.81, 8.49, 14.48], [-0.62, 2.66, 14.65], [-4.57, 7.34, 14.72], [-5.23, 0.09, 14.98], [-0.13, 0.18, 15.19], [-7.52, 4.58, 15.43], [-7.67, 6.19, 15.49], [-3.88, 5.03, 15.65], [-2.48, 1.78, 15.68], [-6.49, 0.62, 15.85], [-6.63, 2.23, 15.9], [-6.23, 6.63, 16.14], [-1.13, 6.72, 16.35], [-1.96, 8.78, 16.62], [-5.74, 4.15, 16.69], [-3.72, 7.63, 16.86], [-2.82, 2.28, 17.21], [-6.43, 0.04, 17.36], [-2.76, 5.69, 17.42], [-4.39, 2.53, 17.45], [-1.96, 3.64, 17.49], [-5.51, 7.55, 18.01], [-2.19, 1.07, 18.1], [-4.7, 5.48, 18.28], [-6.69, 3.69, 18.52], [-1.4, 8.1, 18.7], [-5.88, 1.62, 18.79], [-1.63, 5.54, 19.31], [-7.0, 6.64, 19.35], [-0.83, 3.49, 19.38], [-4.96, 9.14, 19.44], [-0.78, 6.89, 19.59], [-7.67, 1.54, 19.94], [-5.65, 5.02, 20.11], [-1.64, 0.39, 20.18], [-2.46, 2.46, 20.45], [-5.17, 2.54, 20.66], [-4.76, 6.94, 20.9], [-4.9, 8.56, 20.96], [-1.12, 7.4, 21.12], [-7.51, 4.14, 21.15], [-3.72, 2.98, 21.31], [-3.87, 4.6, 21.37], [-3.46, 9.0, 21.61], [-6.16, 9.08, 21.82], [-6.82, 1.83, 22.08], [-2.97, 6.52, 22.15], [-0.79, 0.68, 22.32], [-7.85, 4.64, 22.67], [-3.67, 2.4, 22.83], [-7.79, 8.05, 22.89], [-1.63, 4.9, 22.91], [-6.99, 6.0, 22.95], [-2.58, 0.6, 23.47], [-7.22, 3.44, 23.57], [-1.93, 7.84, 23.81], [-3.95, 5.99, 24.09], [-6.26, 1.1, 24.16], [-3.09, 3.96, 24.29], [-6.77, 7.99, 25.09], [-4.24, 8.91, 24.82], [-5.9, 5.9, 24.96], [-2.18, 2.08, 25.1], [-5.76, 9.3, 25.11], [-4.97, 3.88, 25.55], [-2.82, 7.32, 25.67], [-6.79, 2.74, 25.55], [-7.48, 4.81, 26.18], [-2.39, 4.81, 26.28], [-2.06, 9.2, 26.64], [-2.06, 1.5, 26.62], [-5.84, 0.64, 26.6], [-4.71, 6.58, 26.77], [-0.92, 5.2, 26.96], [-1.04, 6.81, 26.98], [-0.56, 1.95, 27.16], [-3.27, 2.11, 27.55], [-4.16, 4.2, 27.51], [-15.72, 8.64, 27.76], [-5.76, 3.14, 28.58], [-5.0, 7.06, 28.35], [-0.77, 4.53, 28.44], [-4.96, 1.07, 28.64], [-6.57, 7.41, 28.57], [-4.13, 8.38, 28.76], [-7.81, 2.74, 29.12], [-4.47, 5.7, 29.08], [-7.16, 0.66, 29.02], [-12.24, 8.35, 7.64], [-14.66, 3.57, 7.79], [-11.63, 6.33, 8.01], [-15.1, 0.86, 8.34], [-12.67, 1.81, 8.5], [-14.27, 8.33, 8.48], [-10.35, 4.66, 8.41], [-14.22, 2.22, 8.55], [-13.43, 6.2, 8.94], [-11.3, 0.45, 9.17], [-15.16, 4.94, 9.3], [-8.23, 7.1, 9.23], [-10.88, 7.14, 9.78], [-10.27, 2.29, 9.82], [-10.43, 3.9, 9.83], [-14.54, 2.71, 10.15], [-13.18, 8.71, 10.26], [-9.39, 7.62, 10.27], [-9.58, 9.22, 10.35], [-9.05, 4.28, 10.68], [-11.72, 4.37, 10.72], [-12.51, 6.43, 11.17], [-8.54, 1.83, 11.13], [-14.29, 5.29, 11.36], [-13.54, 9.25, 11.77], [-9.22, 7.04, 11.78], [-13.31, 3.3, 11.86], [-14.93, 0.2, 11.98], [-12.47, 1.27, 11.97], [-8.29, 5.18, 12.52], [-12.91, 8.06, 12.66], [-15.23, 3.14, 12.82], [-9.46, 1.33, 13.05], [-11.96, 5.74, 13.23], [-8.81, 8.57, 13.33], [-12.19, 3.17, 13.85], [-9.76, 4.28, 13.89], [-11.39, 1.12, 13.91], [-15.52, 6.77, 13.97], [-11.34, 4.53, 14.13], [-10.6, 8.49, 14.48], [-8.42, 2.66, 14.65], [-12.37, 7.34, 14.72], [-13.02, 0.09, 14.98], [-7.93, 0.18, 15.19], [-15.32, 4.58, 15.43], [-15.46, 6.19, 15.49], [-11.68, 5.03, 15.65], [-10.27, 1.78, 15.68], [-14.28, 0.62, 15.85], [-14.43, 2.23, 15.9], [-14.02, 6.63, 16.14], [-8.93, 6.72, 16.35], [-9.75, 8.78, 16.62], [-13.53, 4.15, 16.69], [-11.51, 7.63, 16.86], [-10.61, 2.28, 17.21], [-14.23, 0.04, 17.36], [-10.56, 5.69, 17.42], [-12.19, 2.53, 17.45], [-9.76, 3.64, 17.49], [-13.3, 7.55, 18.01], [-9.99, 1.07, 18.1], [-12.49, 5.48, 18.28], [-14.49, 3.69, 18.52], [-9.2, 8.1, 18.7], [-13.68, 1.62, 18.79], [-9.43, 5.54, 19.31], [-14.79, 6.64, 19.35], [-8.63, 3.49, 19.38], [-12.75, 9.14, 19.44], [-8.58, 6.89, 19.59], [-15.47, 1.54, 19.94], [-13.45, 5.02, 20.11], [-9.43, 0.39, 20.18], [-10.26, 2.46, 20.45], [-12.96, 2.54, 20.66], [-12.55, 6.94, 20.9], [-12.7, 8.56, 20.96], [-8.91, 7.4, 21.12], [-15.3, 4.14, 21.15], [-11.52, 2.98, 21.31], [-11.66, 4.6, 21.37], [-11.26, 9.0, 21.61], [-13.96, 9.08, 21.82], [-14.62, 1.83, 22.08], [-10.77, 6.52, 22.15], [-8.58, 0.68, 22.32], [-15.64, 4.64, 22.67], [-11.46, 2.4, 22.83], [-15.59, 8.05, 22.89], [-9.42, 4.9, 22.91], [-14.79, 6.0, 22.95], [-10.37, 0.6, 23.47], [-15.02, 3.44, 23.57], [-9.71, 7.84, 23.81], [-11.75, 6.05, 24.04], [-14.08, 1.09, 24.17], [-10.91, 3.98, 24.21], [-14.48, 7.86, 24.82], [-12.04, 8.99, 24.89], [-13.73, 5.82, 24.86], [-9.71, 2.19, 24.89], [-13.62, 9.21, 25.06], [-12.74, 3.85, 25.36], [-10.7, 7.31, 25.63], [-14.53, 2.66, 25.65], [-15.31, 4.72, 25.99], [-10.18, 4.91, 26.1], [-9.6, 0.01, 26.41], [-9.68, 1.63, 26.41], [-13.81, 0.39, 26.58], [-12.59, 6.44, 26.74], [-8.82, 5.26, 27.0], [-8.96, 6.88, 27.02], [-8.25, 2.1, 27.04], [-10.91, 2.22, 27.27], [-11.93, 4.2, 27.33], [-7.8, 8.7, 27.27], [-13.57, 2.93, 27.82], [-12.78, 6.89, 28.35], [-9.03, 4.52, 28.45], [-12.43, 0.97, 28.16], [-14.36, 7.08, 28.73], [-12.05, 8.29, 28.63], [-15.29, 2.6, 28.99], [-12.05, 5.58, 29.03], [-14.36, 0.68, 29.11], [-13.02, 3.07, 42.76], [-15.59, 1.5, 41.52], [-15.65, 4.59, 41.23], [-13.03, 3.01, 39.68], [-0.04, 1.42, 38.48], [-0.09, 4.54, 37.5], [-13.04, 3.02, 36.42], [-0.03, 1.45, 35.27], [-0.13, 4.54, 33.92], [-13.1, 2.88, 33.06], [-0.43, 2.02, 32.05], [-0.12, 5.85, 30.37], [-7.82, 3.07, 42.76], [-10.39, 1.5, 41.52], [-10.45, 4.59, 41.23], [-7.84, 3.01, 39.68], [-10.43, 1.42, 38.48], [-10.48, 4.54, 37.5], [-7.84, 3.02, 36.42], [-10.4, 1.43, 35.19], [-10.48, 4.47, 33.93], [-7.82, 2.7, 32.8], [-10.53, 1.57, 31.59], [-10.34, 5.0, 30.58], [-10.5, 7.72, 42.76], [-13.08, 6.16, 41.52], [-13.14, 9.25, 41.23], [-10.52, 7.67, 39.68], [-13.11, 6.08, 38.48], [-13.16, 9.19, 37.5], [-10.52, 7.67, 36.42], [-13.1, 6.03, 35.37], [-13.16, 9.09, 34.32], [-10.51, 7.64, 33.09], [-13.07, 5.99, 32.34], [-13.81, 9.04, 31.06], [-2.62, 3.07, 42.76], [-5.2, 1.5, 41.52], [-5.26, 4.59, 41.23], [-2.64, 3.01, 39.68], [-5.23, 1.42, 38.48], [-5.29, 4.54, 37.5], [-2.65, 3.02, 36.42], [-5.26, 1.39, 35.33], [-5.38, 4.48, 34.25], [-2.85, 3.01, 33.4], [-5.0, 1.22, 32.07], [-5.17, 4.41, 30.93], [-5.3, 7.72, 42.76], [-7.88, 6.16, 41.52], [-7.94, 9.25, 41.23], [-5.32, 7.67, 39.68], [-7.92, 6.08, 38.48], [-7.97, 9.19, 37.5], [-5.33, 7.67, 36.42], [-7.96, 6.11, 35.37], [-7.94, 9.11, 34.12], [-5.28, 7.48, 33.22], [-7.76, 5.66, 32.31], [-7.57, 8.56, 30.84], [-15.7, 7.72, 42.76], [-2.68, 6.16, 41.52], [-2.74, 9.25, 41.23], [-15.71, 7.67, 39.68], [-2.72, 6.08, 38.48], [-2.77, 9.19, 37.5], [-15.72, 7.67, 36.42], [-2.72, 6.08, 35.42], [-2.82, 9.18, 34.14], [-0.25, 7.65, 33.35], [-2.67, 5.9, 32.38], [-2.68, 8.71, 30.74]], "relaxed_positions_A": [[-4.44, 8.35, 7.64], [-6.86, 3.57, 7.79], [-3.84, 6.33, 8.01], [-7.31, 0.86, 8.34], [-4.88, 1.81, 8.5], [-6.47, 8.33, 8.48], [-2.56, 4.66, 8.41], [-6.43, 2.22, 8.55], [-5.64, 6.2, 8.94], [-3.5, 0.45, 9.17], [-7.36, 4.94, 9.3], [-0.44, 7.1, 9.23], [-3.09, 7.14, 9.78], [-2.47, 2.29, 9.82], [-2.64, 3.9, 9.83], [-6.75, 2.71, 10.15], [-5.39, 8.71, 10.26], [-1.59, 7.62, 10.27], [-1.78, 9.22, 10.35], [-1.25, 4.28, 10.68], [-3.93, 4.37, 10.72], [-4.72, 6.43, 11.17], [-0.75, 1.83, 11.13], [-6.49, 5.29, 11.36], [-5.74, 9.25, 11.77], [-1.42, 7.04, 11.78], [-5.51, 3.3, 11.86], [-7.14, 0.2, 11.98], [-4.67, 1.27, 11.97], [-0.5, 5.18, 12.52], [-5.12, 8.06, 12.66], [-7.44, 3.14, 12.82], [-1.66, 1.33, 13.05], [-4.17, 5.74, 13.23], [-1.02, 8.57, 13.33], [-4.4, 3.17, 13.85], [-1.97, 4.28, 13.89], [-3.6, 1.12, 13.91], [-7.72, 6.77, 13.97], [-3.54, 4.53, 14.13], [-2.81, 8.49, 14.48], [-0.62, 2.66, 14.65], [-4.57, 7.34, 14.72], [-5.23, 0.09, 14.98], [-0.13, 0.18, 15.19], [-7.52, 4.58, 15.43], [-7.67, 6.19, 15.49], [-3.88, 5.03, 15.65], [-2.48, 1.78, 15.68], [-6.49, 0.62, 15.85], [-6.63, 2.23, 15.9], [-6.23, 6.63, 16.14], [-1.13, 6.72, 16.35], [-1.96, 8.78, 16.62], [-5.74, 4.15, 16.69], [-3.72, 7.63, 16.86], [-2.82, 2.28, 17.21], [-6.43, 0.04, 17.36], [-2.76, 5.69, 17.42], [-4.39, 2.53, 17.45], [-1.96, 3.64, 17.49], [-5.51, 7.55, 18.01], [-2.19, 1.07, 18.1], [-4.7, 5.48, 18.28], [-6.69, 3.69, 18.52], [-1.4, 8.1, 18.7], [-5.88, 1.62, 18.79], [-1.63, 5.54, 19.31], [-7.0, 6.64, 19.35], [-0.83, 3.49, 19.38], [-4.96, 9.14, 19.44], [-0.78, 6.89, 19.59], [-7.67, 1.54, 19.94], [-5.65, 5.02, 20.11], [-1.64, 0.39, 20.18], [-2.46, 2.46, 20.45], [-5.17, 2.54, 20.66], [-4.76, 6.94, 20.9], [-4.9, 8.56, 20.96], [-1.12, 7.4, 21.12], [-7.51, 4.14, 21.15], [-3.72, 2.98, 21.31], [-3.87, 4.6, 21.37], [-3.46, 9.0, 21.61], [-6.16, 9.08, 21.82], [-6.82, 1.83, 22.08], [-2.97, 6.52, 22.15], [-0.79, 0.68, 22.32], [-7.85, 4.64, 22.67], [-3.67, 2.4, 22.83], [-7.79, 8.05, 22.89], [-1.63, 4.9, 22.91], [-6.99, 6.0, 22.95], [-2.58, 0.6, 23.47], [-7.22, 3.44, 23.57], [-1.92, 7.84, 23.75], [-3.91, 6.01, 24.01], [-6.22, 1.16, 24.12], [-3.07, 3.97, 24.29], [-6.74, 7.98, 24.92], [-4.22, 8.91, 24.75], [-5.85, 5.91, 24.91], [-2.16, 2.09, 25.05], [-5.75, 9.3, 25.02], [-4.9, 3.93, 25.46], [-2.79, 7.33, 25.63], [-6.68, 2.77, 25.63], [-7.46, 4.86, 26.07], [-2.36, 4.82, 26.23], [-2.01, 9.2, 26.52], [-2.02, 1.51, 26.58], [-5.87, 0.58, 26.51], [-4.64, 6.6, 26.62], [-0.88, 5.22, 26.9], [-1.01, 6.84, 26.92], [-0.53, 1.95, 27.13], [-3.26, 2.08, 27.49], [-4.14, 4.15, 27.45], [-15.64, 8.7, 27.65], [-5.88, 3.02, 27.97], [-5.03, 7.06, 28.19], [-0.68, 4.55, 28.37], [-5.03, 1.04, 28.49], [-6.59, 7.43, 28.25], [-4.16, 8.38, 28.64], [-7.79, 2.8, 28.96], [-4.62, 5.65, 28.93], [-7.22, 0.67, 28.87], [-12.24, 8.35, 7.64], [-14.66, 3.57, 7.79], [-11.63, 6.33, 8.01], [-15.1, 0.86, 8.34], [-12.67, 1.81, 8.5], [-14.27, 8.33, 8.48], [-10.35, 4.66, 8.41], [-14.22, 2.22, 8.55], [-13.43, 6.2, 8.94], [-11.3, 0.45, 9.17], [-15.16, 4.94, 9.3], [-8.23, 7.1, 9.23], [-10.88, 7.14, 9.78], [-10.27, 2.29, 9.82], [-10.43, 3.9, 9.83], [-14.54, 2.71, 10.15], [-13.18, 8.71, 10.26], [-9.39, 7.62, 10.27], [-9.58, 9.22, 10.35], [-9.05, 4.28, 10.68], [-11.72, 4.37, 10.72], [-12.51, 6.43, 11.17], [-8.54, 1.83, 11.13], [-14.29, 5.29, 11.36], [-13.54, 9.25, 11.77], [-9.22, 7.04, 11.78], [-13.31, 3.3, 11.86], [-14.93, 0.2, 11.98], [-12.47, 1.27, 11.97], [-8.29, 5.18, 12.52], [-12.91, 8.06, 12.66], [-15.23, 3.14, 12.82], [-9.46, 1.33, 13.05], [-11.96, 5.74, 13.23], [-8.81, 8.57, 13.33], [-12.19, 3.17, 13.85], [-9.76, 4.28, 13.89], [-11.39, 1.12, 13.91], [-15.52, 6.77, 13.97], [-11.34, 4.53, 14.13], [-10.6, 8.49, 14.48], [-8.42, 2.66, 14.65], [-12.37, 7.34, 14.72], [-13.02, 0.09, 14.98], [-7.93, 0.18, 15.19], [-15.32, 4.58, 15.43], [-15.46, 6.19, 15.49], [-11.68, 5.03, 15.65], [-10.27, 1.78, 15.68], [-14.28, 0.62, 15.85], [-14.43, 2.23, 15.9], [-14.02, 6.63, 16.14], [-8.93, 6.72, 16.35], [-9.75, 8.78, 16.62], [-13.53, 4.15, 16.69], [-11.51, 7.63, 16.86], [-10.61, 2.28, 17.21], [-14.23, 0.04, 17.36], [-10.56, 5.69, 17.42], [-12.19, 2.53, 17.45], [-9.76, 3.64, 17.49], [-13.3, 7.55, 18.01], [-9.99, 1.07, 18.1], [-12.49, 5.48, 18.28], [-14.49, 3.69, 18.52], [-9.2, 8.1, 18.7], [-13.68, 1.62, 18.79], [-9.43, 5.54, 19.31], [-14.79, 6.64, 19.35], [-8.63, 3.49, 19.38], [-12.75, 9.14, 19.44], [-8.58, 6.89, 19.59], [-15.47, 1.54, 19.94], [-13.45, 5.02, 20.11], [-9.43, 0.39, 20.18], [-10.26, 2.46, 20.45], [-12.96, 2.54, 20.66], [-12.55, 6.94, 20.9], [-12.7, 8.56, 20.96], [-8.91, 7.4, 21.12], [-15.3, 4.14, 21.15], [-11.52, 2.98, 21.31], [-11.66, 4.6, 21.37], [-11.26, 9.0, 21.61], [-13.96, 9.08, 21.82], [-14.62, 1.83, 22.08], [-10.77, 6.52, 22.15], [-8.58, 0.68, 22.32], [-15.64, 4.64, 22.67], [-11.46, 2.4, 22.83], [-15.59, 8.05, 22.89], [-9.42, 4.9, 22.91], [-14.79, 6.0, 22.95], [-10.37, 0.6, 23.47], [-15.02, 3.44, 23.57], [-9.73, 7.82, 23.74], [-11.76, 6.05, 23.96], [-14.12, 1.1, 24.12], [-10.91, 4.0, 24.18], [-14.48, 7.86, 24.78], [-12.06, 8.98, 24.77], [-13.7, 5.79, 24.81], [-9.75, 2.24, 24.78], [-13.63, 9.22, 25.0], [-12.73, 3.84, 25.3], [-10.74, 7.35, 25.59], [-14.49, 2.67, 25.65], [-15.29, 4.73, 25.91], [-10.18, 4.91, 26.01], [-9.56, 0.03, 26.14], [-9.68, 1.65, 26.28], [-13.78, 0.45, 26.51], [-12.6, 6.34, 26.58], [-8.81, 5.29, 26.89], [-9.0, 6.91, 26.9], [-8.27, 2.11, 26.93], [-10.93, 2.2, 27.14], [-11.89, 4.19, 27.28], [-7.83, 8.71, 27.16], [-13.54, 2.95, 27.72], [-12.7, 6.94, 28.14], [-9.01, 4.53, 28.32], [-12.39, 0.98, 28.14], [-14.26, 7.2, 28.56], [-11.86, 8.31, 28.05], [-15.22, 2.64, 28.95], [-11.95, 5.68, 28.88], [-14.3, 0.7, 29.02], [-13.11, 3.14, 42.82], [-15.69, 1.57, 41.58], [-15.75, 4.67, 41.29], [-13.13, 3.09, 39.74], [-0.13, 1.49, 38.54], [-0.19, 4.61, 37.56], [-13.14, 3.09, 36.48], [-0.12, 1.5, 35.31], [-0.2, 4.59, 33.92], [-13.18, 2.93, 33.07], [-0.51, 2.09, 32.02], [-0.21, 5.98, 30.26], [-7.92, 3.14, 42.82], [-10.49, 1.57, 41.58], [-10.55, 4.67, 41.29], [-7.93, 3.09, 39.74], [-10.53, 1.49, 38.54], [-10.58, 4.61, 37.56], [-7.94, 3.09, 36.48], [-10.51, 1.49, 35.17], [-10.61, 4.59, 33.96], [-7.93, 2.89, 32.86], [-10.62, 1.51, 31.55], [-10.41, 4.97, 30.56], [-10.6, 7.79, 42.82], [-13.17, 6.23, 41.58], [-13.24, 9.32, 41.29], [-10.62, 7.74, 39.74], [-13.21, 6.15, 38.54], [-13.26, 9.26, 37.56], [-10.62, 7.74, 36.48], [-13.23, 6.11, 35.4], [-13.26, 9.17, 34.3], [-10.62, 7.71, 33.1], [-13.18, 6.02, 32.29], [-13.97, 9.1, 31.07], [-2.72, 3.14, 42.82], [-5.3, 1.57, 41.58], [-5.36, 4.67, 41.29], [-2.74, 3.09, 39.74], [-5.33, 1.49, 38.54], [-5.38, 4.61, 37.56], [-2.74, 3.09, 36.48], [-5.35, 1.47, 35.31], [-5.45, 4.57, 34.29], [-2.92, 3.09, 33.4], [-5.12, 1.48, 31.96], [-5.23, 4.78, 31.03], [-5.4, 7.79, 42.82], [-7.98, 6.23, 41.58], [-8.04, 9.32, 41.29], [-5.42, 7.74, 39.74], [-8.01, 6.15, 38.54], [-8.07, 9.26, 37.56], [-5.43, 7.74, 36.48], [-8.05, 6.12, 35.4], [-8.05, 9.16, 34.18], [-5.39, 7.62, 33.24], [-7.93, 5.98, 32.3], [-7.78, 8.92, 30.88], [-15.8, 7.79, 42.82], [-2.78, 6.23, 41.58], [-2.84, 9.32, 41.29], [-15.81, 7.74, 39.74], [-2.82, 6.15, 38.54], [-2.87, 9.26, 37.56], [-15.82, 7.74, 36.48], [-2.82, 6.15, 35.45], [-2.89, 9.23, 34.15], [-0.3, 7.69, 33.43], [-2.68, 6.03, 32.41], [-2.85, 8.76, 30.73]], "largest_force_eV_per_A": 0.058}, "notes_on_the_results": {"warnings": ["The slab of Lu₂SiO₅ carries a field, by which its levels are put 0.17 eV lower at the interface than in its middle. The values are less sure for that.", "Lu₂SiO₅'s bare levels, and so the dipole, are those of its partly filled plane, and may be far from a real surface's. So may the line-up, where the crystals hardly bond.", "The joined cell has rearranged, moving an atom of La in LaMg₃ by 1.6 Å, and another search could end elsewhere."]}, "run_times": ["structure search with the learned potential PET-MAD and D3 (328 atoms): 1,008 s on 16 vCPUs (Intel Xeon).", "r²SCAN+rVV10 potentials and edges of a bulk crystal in our DFT code (32 atoms): 26 s on 16 vCPUs (AMD EPYC).", "HSE06 band edges of a bulk crystal in our DFT code (32 atoms): 62 s on 60 vCPUs (AMD EPYC).", "r²SCAN+rVV10 relaxation of a slab in our DFT code, 6 runs (328 atoms): 7,014 to 12,057 s each on 60 vCPUs (Intel Xeon).", "r²SCAN+rVV10 single point of a slab in our DFT code, 3 runs (328 atoms): 4,036 to 6,916 s each on 60 vCPUs (Intel Xeon).", "r²SCAN+rVV10 relaxation of a slab in our DFT code (256 atoms): 2,376 s on 16 vCPUs (AMD EPYC).", "r²SCAN+rVV10 single point of a slab in our DFT code (256 atoms): 2,084 s on 16 vCPUs (AMD EPYC).", "r²SCAN+rVV10 relaxation of a slab in our DFT code, 3 runs (72 atoms): 80 to 109 s each on 16 vCPUs (AMD EPYC).", "r²SCAN+rVV10 single point of a slab in our DFT code, 3 runs (72 atoms): 65 to 86 s each on 16 vCPUs (AMD EPYC)."]}